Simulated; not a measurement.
{"formula": "Pd4Ag", "space_group": "R-3m", "property": "magnetic ground state among collinear orders", "method": {"name": "r²SCAN", "program": "dft", "known_error": "On metals with no moment on V to Ni or in an f shell in our tests, it told rightly whether a magnet has a net moment or is an antiferromagnet in 4 of 7, gave moments to 7 of 18 that have no magnetic order, and made weak magnets' moments several times too large. Its competing phases and elements may have used any of our builds. Put on one zero, their energies agreed within 0.13 meV per atom in nine of ten, but about one magnetic run in fifty ended in another state."}, "notes": ["The moments are spins alone, and a site's is that within a sphere whose radius is about 0.4 of its atom's shortest bond.", "A label such as Pd1 counts that element's sites, in the structure's order."], "caution": "Some of these results are doubtful; see the notes after them.", "structure": {"cell": {"a": 2.785, "c": 34.309}, "sites": [["Pd", "6c", 0, 0, 0.1994], ["Pd", "6c", 0, 0, 0.4014], ["Ag", "3a", 0, 0, 0]], "relaxed_in": "r²SCAN", "starting_structure": "a guess, made by putting other elements into another crystal's structure, and relaxing or resizing it with learned potentials"}, "values": {"magnetic_order": "ferromagnetic", "kind_of_order_is_decided_in_this_method": false, "net_moment_μB_per_formula_unit": 1.25, "magnetisation_T": 0.19, "site_moments_μB": {"Pd1": 0.42, "Pd2": 0.23}, "spin_polarisation_at_fermi_level_percent": -70, "list_of_orders": [{"order": "parallel spins", "energy_meV_per_magnetic_atom": 0}, {"order": "spins opposed in none of the Pd1–Pd1 pairs at 2.77 Å and all of the Pd2–Pd2 pairs at 4.93 Å", "energy_meV_per_magnetic_atom": 1.4}, {"order": "spins opposed in all of the Pd1–Pd1 pairs at 2.77 Å and none of the Pd2–Pd2 pairs at 4.93 Å (0.2 μB on Pd)", "energy_meV_per_magnetic_atom": 6.8}]}, "ground_state": {"method": "r²SCAN", "program": "dft", "energy_above_hull_meV_per_atom": 14}, "notes_on_the_results": {"notes": ["By their coarse meshes of k-points, the list's energies can be several meV off.", "The polarisation is averaged over about 0.1 eV, and is negative since it favours the minority spin.", "The magnetic order is undecided, since the lowest states are too close to rank with confidence. One of them has opposed spins and no net moment, and the values are for another. DFT often gives a metal weak moments that the real one lacks, so this one's may not be real.", "This is the lowest state found from 19 collinear starts. The list's distances and energies, per Pd, are from rougher runs with fewer k-points, on the structure relaxed from parallel spins. With the two compared states relaxed and with the full k-points, the best other state lies 0.1 meV per Pd higher. The list leaves out the state without moments, which lies at +7.3."]}}